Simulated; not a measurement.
{"series": "Wet etching by water, helped by NH₃, with 3 further water molecules: Si(NH₂)₃ bound to N", "what_changes": "the group that leaves", "about": "These values are gathered from the members' own records, and the series may have further members that aren't given here. A pair of members is compared in the methods that have both. The methods disagree on it if two put it in opposite orders, each by more than any stated margin, and it's otherwise too close to tell if one is within that margin. Signs are counted likewise. A percentage is null where the mean size is within the margin. Agreement between methods doesn't show that they're right.", "quantities": [{"quantity": "the free-energy barrier at 25 °C, in kJ/mol, as the largest rise from the separate reactants, their complex or an intermediate", "methods_and_checks": ["Each cluster is a free molecule, whose name gives the bond that breaks after a dash, or as atoms 1 and 2 of its SMILES, and one step's rate isn't a film's etch rate. The functionals' values are def2-TZVPD single points by PySCF 2.15.1, in SMD water unless another continuum is named, on B3LYP-D4's structures, which a learned potential proposed, and with B3LYP-D4's vibrations. Any CCSD(T) is Psi4 1.11's DLPNO, with MP2's correction to the basis limit and ωB97M-V's solvation. The separate reactants are the cluster alone, and the etchant with its waters, each at 1 mol/L but for water, which is pure. Every method's barrier is along the path whose top is the lowest found by ωB97M-V, though it may start from a minimum beside that path, and every method's highest free energy is on that same path, which needn't be the lowest by the other methods. These calculations missed their check against measurements. ωB97M-V's barriers are 13 kJ/mol (17%) off on average for molecules in water, and order 49 of 53 clearly different pairs rightly, but its differences are about as far off as the measured ones are large. Against films' etch rates it's 27 kJ/mol (30%) off for Si, Ge and their compounds, and 44 (54%) too low for metals' oxides. It orders only 24 of 35 clear pairs of films rightly, and wrongly makes nitride faster than silica in dilute HF, and Ge slower than Si in H₂O₂.", "Water's own path also runs in such a bath, so a barrier above water's doesn't mean that this etchant slows the step."], "members": [{"member": "Si(NH₂)₃–NH₂", "note": "Associative.", "ωB97M-V": 70.6, "PBE0-D3(BJ)": 57.8, "r²SCAN-D4": 51.9, "LC-ωPBE-D3(BJ)": 66.9, "ωB97M-V in C-PCM": 77.3}, {"member": "Si(NH₂)₃–NHSiH₃", "note": "Associative.", "ωB97M-V": 69.9, "PBE0-D3(BJ)": 57.1, "r²SCAN-D4": 50.4, "LC-ωPBE-D3(BJ)": 65.6, "ωB97M-V in C-PCM": 88.0}, {"member": "Si(NH₂)₃–N(SiH₃)₂", "note": "Associative.", "ωB97M-V": 75.6, "PBE0-D3(BJ)": 62.9, "r²SCAN-D4": 58.8, "LC-ωPBE-D3(BJ)": 68.7, "ωB97M-V in C-PCM": 86.9}], "agreement": {"margin": 4.0, "all methods": {"on_each_member's_sign": {"agree": 3, "disagree": 0}, "on_each_pair's_order": {"agree": 0, "disagree": 0, "too_close_to_tell": 3}}, "PBE0-D3(BJ) against ωB97M-V": {"on_each_member's_sign": {"agree": 3, "disagree": 0}, "on_each_pair's_order": {"agree": 2, "disagree": 0, "too_close_to_tell": 1}, "mean_difference": -12.8, "mean_absolute_difference_as_percent_of_the_mean_size": 17.7, "mean_absolute_difference_in_changes_between_members_as_percent_of_their_mean_size": null}, "r²SCAN-D4 against ωB97M-V": {"on_each_member's_sign": {"agree": 3, "disagree": 0}, "on_each_pair's_order": {"agree": 2, "disagree": 0, "too_close_to_tell": 1}, "mean_difference": -18.3, "mean_absolute_difference_as_percent_of_the_mean_size": 25.5, "mean_absolute_difference_in_changes_between_members_as_percent_of_their_mean_size": null}, "LC-ωPBE-D3(BJ) against ωB97M-V": {"on_each_member's_sign": {"agree": 3, "disagree": 0}, "on_each_pair's_order": {"agree": 0, "disagree": 0, "too_close_to_tell": 3}, "mean_difference": -4.97, "mean_absolute_difference_as_percent_of_the_mean_size": 6.9, "mean_absolute_difference_in_changes_between_members_as_percent_of_their_mean_size": null}, "ωB97M-V in C-PCM against ωB97M-V": {"on_each_member's_sign": {"agree": 3, "disagree": 0}, "on_each_pair's_order": {"agree": 1, "disagree": 0, "too_close_to_tell": 2}, "mean_difference": 12.0, "mean_absolute_difference_as_percent_of_the_mean_size": 16.7, "mean_absolute_difference_in_changes_between_members_as_percent_of_their_mean_size": null}}}, {"quantity": "the path's highest free energy above the separate reactants at 25 °C, in kJ/mol", "methods_and_checks": ["Each cluster is a free molecule, whose name gives the bond that breaks after a dash, or as atoms 1 and 2 of its SMILES, and one step's rate isn't a film's etch rate. The functionals' values are def2-TZVPD single points by PySCF 2.15.1, in SMD water unless another continuum is named, on B3LYP-D4's structures, which a learned potential proposed, and with B3LYP-D4's vibrations. Any CCSD(T) is Psi4 1.11's DLPNO, with MP2's correction to the basis limit and ωB97M-V's solvation. The separate reactants are the cluster alone, and the etchant with its waters, each at 1 mol/L but for water, which is pure. Every method's barrier is along the path whose top is the lowest found by ωB97M-V, though it may start from a minimum beside that path, and every method's highest free energy is on that same path, which needn't be the lowest by the other methods. These calculations missed their check against measurements. ωB97M-V's barriers are 13 kJ/mol (17%) off on average for molecules in water, and order 49 of 53 clearly different pairs rightly, but its differences are about as far off as the measured ones are large. Against films' etch rates it's 27 kJ/mol (30%) off for Si, Ge and their compounds, and 44 (54%) too low for metals' oxides. It orders only 24 of 35 clear pairs of films rightly, and wrongly makes nitride faster than silica in dilute HF, and Ge slower than Si in H₂O₂.", "Water's own path also runs in such a bath, so a barrier above water's doesn't mean that this etchant slows the step."], "members": [{"member": "Si(NH₂)₃–NH₂", "ωB97M-V": 70.6, "PBE0-D3(BJ)": 57.8, "r²SCAN-D4": 51.9, "LC-ωPBE-D3(BJ)": 66.9, "ωB97M-V in C-PCM": 77.3}, {"member": "Si(NH₂)₃–NHSiH₃", "ωB97M-V": 69.9, "PBE0-D3(BJ)": 57.1, "r²SCAN-D4": 50.4, "LC-ωPBE-D3(BJ)": 65.6, "ωB97M-V in C-PCM": 88.0}, {"member": "Si(NH₂)₃–N(SiH₃)₂", "ωB97M-V": 75.6, "PBE0-D3(BJ)": 60.0, "r²SCAN-D4": 51.5, "LC-ωPBE-D3(BJ)": 67.1, "ωB97M-V in C-PCM": 86.9}], "agreement": {"margin": 4.0, "all methods": {"on_each_member's_sign": {"agree": 3, "disagree": 0}, "on_each_pair's_order": {"agree": 0, "disagree": 0, "too_close_to_tell": 3}}, "PBE0-D3(BJ) against ωB97M-V": {"on_each_member's_sign": {"agree": 3, "disagree": 0}, "on_each_pair's_order": {"agree": 0, "disagree": 0, "too_close_to_tell": 3}, "mean_difference": -13.7, "mean_absolute_difference_as_percent_of_the_mean_size": 19.1, "mean_absolute_difference_in_changes_between_members_as_percent_of_their_mean_size": null}, "r²SCAN-D4 against ωB97M-V": {"on_each_member's_sign": {"agree": 3, "disagree": 0}, "on_each_pair's_order": {"agree": 0, "disagree": 0, "too_close_to_tell": 3}, "mean_difference": -20.8, "mean_absolute_difference_as_percent_of_the_mean_size": 28.8, "mean_absolute_difference_in_changes_between_members_as_percent_of_their_mean_size": null}, "LC-ωPBE-D3(BJ) against ωB97M-V": {"on_each_member's_sign": {"agree": 3, "disagree": 0}, "on_each_pair's_order": {"agree": 0, "disagree": 0, "too_close_to_tell": 3}, "mean_difference": -5.5, "mean_absolute_difference_as_percent_of_the_mean_size": 7.6, "mean_absolute_difference_in_changes_between_members_as_percent_of_their_mean_size": null}, "ωB97M-V in C-PCM against ωB97M-V": {"on_each_member's_sign": {"agree": 3, "disagree": 0}, "on_each_pair's_order": {"agree": 1, "disagree": 0, "too_close_to_tell": 2}, "mean_difference": 12.0, "mean_absolute_difference_as_percent_of_the_mean_size": 16.7, "mean_absolute_difference_in_changes_between_members_as_percent_of_their_mean_size": null}}}]}